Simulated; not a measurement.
{"formula": "Ba2GdO3Br", "space_group": "P4/nmm", "property": "magnetic ground state among collinear orders", "method": {"name": "r²SCAN", "program": "dft", "known_error": "On compounds whose moments are Gd's in our tests, it told rightly whether a magnet has a net moment or is an antiferromagnet in 74 of 88, and gave a net moment to 14 of the 68 antiferromagnets. Its competing phases and elements may have used any of our builds. Put on one zero, their energies agreed within 0.13 meV per atom in nine of ten, but about one magnetic run in fifty ended in another state."}, "notes": ["The moments are spins alone, and a site's is that within a sphere whose radius is about 0.4 of its atom's shortest bond.", "The gap in r²SCAN is typically 20 to 30% too narrow, by our tests."], "caution": "Some of these results are doubtful; see the notes after them.", "structure": {"origin_choice": 2, "cell": {"a": 4.468, "c": 15.28}, "sites": [["Ba", "2c", 0.25, 0.25, 0.0924], ["Ba", "2c", 0.25, 0.25, 0.3426], ["Gd", "2c", 0.25, 0.25, 0.7883], ["O", "2c", 0.25, 0.25, 0.9307], ["O", "4f", 0.75, 0.25, 0.2348], ["Br", "2c", 0.25, 0.25, 0.5758]], "relaxed_in": "r²SCAN", "starting_structure": "a guess, made by putting other elements into another crystal's structure, and relaxing or resizing it with learned potentials"}, "values": {"magnetic_order": "antiferromagnetic", "kind_of_order_is_decided_in_this_method": true, "net_moment_μB_per_formula_unit": 0.0, "site_moments_μB": {"Gd": [6.8, -6.8]}, "list_of_orders": [{"order": "the ground state's order (spins opposed in all of the Gd–Gd pairs at 4.47 Å, half at 7.20 Å and half at 9.36 Å)", "energy_meV_per_magnetic_atom": -0.7}, {"order": "spins opposed in half of the Gd–Gd pairs at 4.47 Å, half at 7.20 Å and half at 9.36 Å", "energy_meV_per_magnetic_atom": -0.3}, {"order": "spins opposed in none of the Gd–Gd pairs at 4.47 Å, all at 7.20 Å and none at 9.36 Å", "energy_meV_per_magnetic_atom": 0.0}, {"order": "spins opposed in none of the Gd–Gd pairs at 4.47 Å, all at 7.20 Å and all at 9.36 Å", "energy_meV_per_magnetic_atom": 0.0}, {"order": "parallel spins", "energy_meV_per_magnetic_atom": 0}]}, "ground_state": {"method": "r²SCAN", "program": "dft", "energy_above_hull_meV_per_atom": 5}, "notes_on_the_results": {"notes": ["By their coarse meshes of k-points, the list's energies can be several meV off.", "The lowest orders that were compared lie within 1 meV per magnetic atom of each other, so in this method the crystal would order only below about 10 K, if at all, unless other pairs of spins couple more strongly.", "Spins are opposed in all of the Gd–Gd pairs at 4.47 Å and in none at 6.32 Å. The spins form alternating (110) layers, 3.2 Å apart. The pairs that O bridges at over 140° are Gd–O–Gd at 4.47 Å (162°), all opposed.", "This is the lowest state found from six collinear starts. The list's distances and energies, per Gd, are from rougher runs with fewer k-points, on the structure relaxed from parallel spins. With the full k-points, and relaxed only where that promised a gain, this state lies 0.7 meV per Gd below parallel spins. Relaxing this order promised next to no gain, so its structure is the one to which the parallel start relaxed. The list leaves out further states, from 0.0 up."]}}